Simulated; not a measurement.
{"material": "amorphous As₃₃Ge₁₃Te₅₄", "family": "chalcogenide glasses", "design": {"Ge": 13, "As": 33, "Sb": 0, "Si": 0, "Ga": 0, "chalcogens": {"Te": 100}}, "nominal_atomic_percent": {"As": 33, "Ge": 13, "Te": 54.0}, "method": "One small cell of this glass, which a learned potential quenched from the melt. r²SCAN-D3 in the DFT code relaxed the atoms without spin, in a cell whose volume the potential had set, and HSE06 was run on the result. A gap lies between a cell's highest filled and lowest empty levels at Γ. The gap without tail states leaves about four orbitals per hundred atoms out of each band. The formation energy is from the elements' crystals, with no correction. The quench is many orders of magnitude faster than any real melt's, and the glass has no hydrogen or pores, so a deposited film may be denser or lighter. This composition may crystallise or unmix when it is really melted. In tests r²SCAN-D3 lowered the potential's resting cells by 20 to 75 meV/atom, so the potential's structures are approximate.", "check_against_measurements": "None of these values has been checked against measurements.", "atoms_in_the_cell": {"As": 26, "Ge": 10, "Te": 43}, "shows_crystalline_order": false, "formation_energy_ev_per_atom": 0.089, "r2scan_gap_ev": 0.513, "r2scan_gap_without_tail_states_ev": 1.074, "hse06_gap_ev": 0.781, "hse06_gap_without_tail_states_ev": 1.436, "relaxation": {"converged": true, "steps": 29, "energy_change_ev": -2.878, "largest_force_left_ev_per_angstrom": 0.034}, "structure_from_the_learned_potential": {"cubic_cell_side_angstrom": 13.74, "positions_angstrom": {"As": [[13.255, 3.14, 4.707], [7.816, 0.048, 4.508], [11.082, 9.321, 4.157], [5.61, 13.491, 1.597], [5.343, 3.342, 13.691], [8.149, 2.56, 11.957], [10.101, 0.996, 4.878], [9.161, 3.771, 7.342], [10.079, 7.047, 3.828], [6.931, 4.564, 6.539], [8.001, 10.745, 9.322], [13.129, 1.765, 2.665], [12.47, 8.863, 2.131], [10.058, 3.516, 5.026], [3.801, 6.219, 10.452], [12.602, 5.147, 1.08], [1.453, 12.779, 11.267], [5.325, 5.776, 0.397], [4.341, 5.633, 2.658], [11.81, 6.152, 5.51], [11.691, 13.56, 3.332], [2.584, 1.679, 2.962], [13.524, 7.344, 9.662], [10.969, 6.993, 1.466], [11.023, 0.012, 6.973], [6.046, 3.785, 11.338]], "Ge": [[3.328, 7.89, 2.183], [4.816, 11.477, 2.889], [11.279, 1.945, 10.278], [3.22, 5.926, 12.838], [12.223, 10.207, 12.282], [5.994, 10.569, 4.965], [2.346, 4.526, 9.348], [11.608, 11.52, 10.232], [2.486, 4.035, 2.113], [5.201, 1.701, 10.366]], "Te": [[12.943, 12.702, 5.469], [3.864, 11.814, 10.575], [4.548, 10.987, 7.104], [6.363, 7.98, 4.845], [2.185, 11.651, 2.881], [12.018, 7.653, 11.827], [11.044, 3.172, 1.81], [0.95, 10.758, 12.877], [2.122, 5.266, 6.844], [7.847, 7.88, 12.646], [3.668, 13.333, 6.076], [7.63, 8.243, 2.423], [11.495, 13.648, 13.324], [2.212, 3.539, 13.279], [0.13, 12.154, 9.063], [9.82, 13.498, 10.626], [10.923, 10.544, 0.821], [5.17, 1.862, 3.134], [5.437, 13.482, 12.077], [2.234, 8.293, 10.03], [0.399, 5.328, 3.256], [10.037, 4.133, 11.077], [2.199, 9.109, 4.184], [6.999, 0.99, 8.589], [1.886, 2.685, 5.826], [6.442, 8.673, 8.744], [12.782, 8.532, 5.974], [10.06, 6.246, 7.504], [10.397, 9.917, 8.565], [2.717, 1.943, 9.645], [8.353, 11.516, 5.665], [13.692, 4.813, 10.36], [5.136, 9.549, 1.072], [8.13, 13.014, 2.014], [13.13, 1.763, 12.117], [12.277, 2.153, 7.876], [2.228, 0.141, 0.835], [8.335, 10.519, 11.958], [5.503, 2.317, 6.699], [7.943, 6.748, 10.116], [7.732, 4.243, 4.041], [1.538, 7.529, 0.273], [7.953, 3.339, 0.729]]}}, "structure_relaxed_by_dft": {"cubic_cell_side_angstrom": 13.74, "positions_angstrom": {"As": [[13.33, 3.531, 4.569], [7.755, 0.311, 4.928], [10.961, 9.454, 4.17], [5.172, 13.124, 1.631], [5.406, 2.875, 13.464], [8.056, 2.481, 11.232], [10.183, 0.979, 5.212], [9.444, 3.878, 7.421], [10.39, 7.009, 4.056], [7.454, 5.029, 6.425], [7.661, 10.866, 9.366], [12.993, 1.965, 2.581], [12.328, 9.187, 2.072], [10.248, 3.464, 5.077], [3.794, 6.184, 10.409], [12.662, 5.365, 0.884], [1.365, 12.667, 11.136], [5.6, 5.296, 0.304], [4.653, 5.193, 2.541], [12.282, 6.462, 5.651], [11.616, 0.056, 3.347], [2.539, 1.588, 3.032], [13.33, 7.333, 9.736], [11.064, 7.105, 1.648], [11.65, 13.683, 7.092], [5.912, 3.724, 11.148]], "Ge": [[3.737, 7.497, 2.26], [4.448, 11.832, 3.614], [11.402, 1.933, 10.305], [3.447, 5.712, 12.828], [11.91, 10.375, 12.25], [5.882, 10.566, 5.258], [2.166, 4.594, 9.419], [11.335, 11.617, 10.146], [2.586, 3.851, 1.988], [4.987, 1.688, 10.119]], "Te": [[13.413, 13.012, 5.241], [3.756, 11.336, 11.113], [4.106, 11.127, 7.128], [6.811, 8.126, 5.35], [2.099, 10.8, 3.027], [11.727, 7.78, 11.801], [11.034, 3.414, 1.637], [0.693, 10.778, 12.76], [1.975, 5.625, 7.005], [7.136, 7.818, 12.339], [4.156, 13.49, 5.655], [7.625, 8.06, 2.649], [11.731, 13.485, 0.025], [2.176, 3.468, 13.199], [13.667, 11.881, 8.938], [9.694, 13.692, 10.035], [10.505, 10.541, 0.724], [5.207, 1.662, 2.9], [5.343, 13.488, 11.804], [2.198, 8.169, 9.845], [0.562, 5.396, 2.944], [10.111, 4.1, 11.092], [2.678, 8.425, 4.406], [6.485, 1.259, 8.054], [2.062, 3.225, 5.571], [6.214, 8.758, 8.698], [12.82, 9.029, 5.998], [10.627, 6.232, 7.712], [10.034, 9.97, 8.581], [2.495, 1.996, 9.358], [8.116, 11.712, 6.046], [13.637, 4.928, 10.665], [5.484, 9.239, 1.343], [7.933, 13.206, 2.485], [13.21, 1.374, 12.08], [12.547, 2.271, 7.949], [2.262, 13.578, 1.148], [7.893, 10.484, 11.992], [5.388, 3.652, 7.216], [7.86, 6.847, 9.851], [7.944, 4.031, 4.031], [2.002, 7.531, 0.292], [7.908, 1.974, 0.044]]}}, "run_times": ["a learned potential's quench at 0.5 K/ps in LAMMPS, 4 melts to a run, 4 runs (400 atoms): 5,021 to 6,317 s each on 4 vCPUs (AMD EPYC).", "a learned potential's quench of 6 small cells in LAMMPS (79 atoms): 170 s on 4 vCPUs (AMD EPYC).", "r²SCAN-D3 relaxation, 6 runs (78 to 80 atoms): 179 to 498 s each on 16 vCPUs (AMD EPYC, Intel Xeon).", "r²SCAN-D3 single point, 6 runs (78 to 80 atoms): 12 to 29 s each on 16 vCPUs (Intel Xeon).", "HSE06 single point, 6 runs (78 to 80 atoms): 27 to 99 s each on 16 vCPUs (AMD EPYC, Intel Xeon)."]}